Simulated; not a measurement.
{"formula": "CaY2Si2S8", "space_group": "Cc", "property": "elastic stiffness", "method": {"name": "r²SCAN, from the stresses under strains of about 1% with the atoms relaxed, at 0 K", "program": "dft", "known_error": "In our tests of r²SCAN on semiconductors and insulators without moments, the bulk modulus was typically 6% from the measured one (167 crystals), and the shear modulus 4%, mostly too high (57)."}, "notes": ["The constants are the independent ones, in Voigt's notation, with x along a and y in the plane of a and b.", "The first three moduli are a polycrystal's, as Hill's means of Reuss's and Voigt's bounds, and they give the sound speeds and the Debye temperature. The hydrostatic bulk modulus is a single crystal's, in the limit of zero pressure. The minimum conductivity is Cahill's estimate of what vibrations alone would carry in the same solid fully disordered, at high temperature, and isn't the crystal's.", "An elastically stable crystal can still have unstable vibrations.", "The remaining notes are on the crystal's structure and ground state.", "The gap in r²SCAN is typically 20 to 30% too narrow, by our tests."], "values": {"bulk_modulus_GPa": 45.6, "shear_modulus_GPa": 17.1, "young_modulus_GPa": 45.6, "poisson_ratio": 0.33, "elastically_stable": true, "elastic_constants_GPa": {"C11": 72.5, "C12": 24.5, "C13": 37.5, "C22": 63.4, "C23": 34.0, "C33": 96.3, "C44": 12.5, "C55": 12.4, "C66": 19.8, "C15": 2.0, "C25": 2.7, "C35": -0.9, "C46": 3.1}, "density_g_per_cm3": 3.02, "hydrostatic_bulk_modulus_GPa": 44.1, "bulk_modulus_bounds_GPa": [44.1, 47.1], "shear_modulus_bounds_GPa": [16.1, 18.0], "universal_anisotropy_index": 0.65, "bulk_over_shear_modulus": 2.67, "young_moduli_along_x_y_z_GPa": [55.2, 48.7, 68.0], "linear_compressibilities_along_x_y_z_per_TPa": [8.57, 10.9, 3.16], "longitudinal_sound_speed_km_per_s": 4.76, "transverse_sound_speed_km_per_s": 2.38, "mean_sound_speed_km_per_s": 2.67, "debye_temperature_K": 282, "minimum_lattice_thermal_conductivity_W_per_m_K": 0.67}, "structure": {"cell": {"a": 15.19, "b": 8.935, "c": 9.961, "beta": 120.45}, "sites": [["Ca", "4a", 0, 0.0752, 0], ["Y", "4a", 0.1661, 0.4325, 0.4824], ["Y", "4a", 0.3204, 0.0993, 0.9935], ["Si", "4a", 0.0773, 0.2625, 0.7179], ["Si", "4a", 0.2551, 0.2392, 0.2664], ["S", "4a", 0.0951, 0.0502, 0.8198], ["S", "4a", 0.1069, 0.3223, 0.182], ["S", "4a", 0.2263, 0.3467, 0.7924], ["S", "4a", 0.26, 0.0155, 0.2013], ["S", "4a", 0.3263, 0.3711, 0.1696], ["S", "4a", 0.3324, 0.2503, 0.5132], ["S", "4a", 0.494, 0.2414, 0.9708], ["S", "4a", 0.4981, 0.0934, 0.2878]], "relaxed_in": "r²SCAN", "starting_structure": "a guess, made by putting other elements into another crystal's structure, and relaxing or resizing it with learned potentials"}, "ground_state": {"method": "r²SCAN", "program": "dft", "energy_above_hull_meV_per_atom": 4, "magnetic_order": "none"}, "run_times": {"this_property": ["r²SCAN relaxation in a fixed cell for the elastic constants, 9 runs (26 atoms, 36 k-points): from 25 s (3 steps) to 1.8 min (6 steps) on 16 vCPUs (Intel Xeon), summing to 8.0 min."]}}